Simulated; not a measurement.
{"formula": "Mn2ZnIn", "space_group": "P4/mmm", "property": "Bader charges", "method": {"name": "r²SCAN, with Bader's analysis of the density", "program": "our DFT code", "known_error": "In our tests on over 100 crystals, our DFT code's and VASP's mean charges of an element differed by 0.01 e in the median, and by about 0.3 e at most, in perchlorates, where our DFT code's match a calculation with all the electrons."}, "notes": ["Sites are numbered by element in the order of the structure's list, and are given only where an element's atoms differ by 0.05 e or more.", "A range is over the atoms of one site, which the magnetic order or its distortion makes unlike.", "A Bader charge is not an oxidation state: in a salt it's usually smaller, and in an alloy it also counts how the atoms share the space.", "Our own script averages the atoms' charges, and gives any maximum of the density on a bond between two like atoms of a non-metal or metalloid to those atoms.", "Electrons between the atoms, as in an electride, count as an atom's unless the density has a maximum there.", "The remaining notes are on the crystal's structure and ground state.", "A non-collinear magnetic order, of which none was calculated, may be lower.", "r²SCAN can give a metal moments that are too large, or that the real one lacks, and can choose the wrong order.", "r²SCAN's large moments on Mn made several metals' volumes over 5% too large in our tests."], "structure": {"cell": {"a": 4.115, "c": 3.874}, "sites": [["Mn", "2e", 0, 0.5, 0.5], ["Zn", "1a", 0, 0, 0], ["In", "1c", 0.5, 0.5, 0]], "relaxed_in": "r²SCAN", "starting_structure": "a guess, made by putting other elements into a known structure and scaling its cell"}, "values": {"mean_charges_e": {"Mn": 0.34, "Zn": -0.32, "In": -0.37}, "charges_of_unlike_sites_e": {"Zn": {"from": -0.37, "to": -0.26}}, "mean_basin_volumes_Å3": {"Mn": 14.4, "Zn": 16.3, "In": 20.6}}, "ground_state": {"method": "r²SCAN", "program": "our DFT code", "energy_above_hull_meV_per_atom": 31, "magnetic_order": "antiferromagnetic"}, "run_times": {"this_property": ["Our DFT code, r²SCAN single point with Bader charges (16 atoms, 768 k-points, spin-polarised): 61 s on 16 vCPUs (AMD EPYC)."]}}